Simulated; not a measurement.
{"formula": "Sr5Sb3F", "space_group": "I4/mcm", "property": "Seebeck coefficient against doping and temperature", "of": {"carriers": "electrons"}, "method": {"name": "Boltzmann equation at a constant relaxation time, on r²SCAN's bands with spin–orbit coupling and without rVV10", "program": "The DFT code and BoltzTraP2 26.3.1", "known_error": "In our tests on 18 doped crystals with gaps under 1 eV in r²SCAN, it missed 76 measured coefficients by 24 μV/K in the median, and nine in ten by under 100."}, "notes": ["BoltzTraP2 interpolated the bands from 150 k-points that symmetry leaves distinct, and misses further points near the edges by about 2 meV.", "Each mass is that of one parabolic band with as many electrons and the same conductivity or Seebeck coefficient. Those are of the electrons alone, and count the undoped crystal's own among them.", "The values without an axis are for grains of all orientations side by side.", "While one sign of carrier conducts, the coefficient depends on how the relaxation time changes with energy, and not on its length. The second set of values has scattering in proportion to the density of states, which in doped crystals missed measurements by more, nearly always falling short, and sometimes had the wrong sign.", "Doping only moves the Fermi level in the static crystal's bands, which is crude at 10²¹ per cm³. Phonon drag and polarons are left out, and whether the crystal can be so doped or so heated isn't calculated.", "The remaining notes are on the crystal's structure and ground state.", "Without spin–orbit coupling, a narrow gap in r²SCAN+rVV10 of a compound of Sb, Te, Hg or Tl can be too wide as well as too narrow.", "With spin–orbit coupling a gap in r²SCAN+rVV10 is usually too narrow, so it needn't be nearer the real one than the gap without."], "caution": "Some of these results are doubtful; see the notes after them.", "structure": {"cell": {"a": 8.93, "c": 14.608}, "sites": [["Sr", "4c", 0, 0, 0], ["Sr", "16l", 0.1497, 0.6497, 0.1412], ["Sb", "4a", 0, 0, 0.25], ["Sb", "8h", 0.3454, 0.8454, 0], ["F", "4b", 0, 0.5, 0.25]], "relaxed_in": "r²SCAN+rVV10", "starting_structure": "a guess, made by putting other elements into another crystal's structure, and relaxing or resizing it with learned potentials"}, "values": {"net_doping_per_cm3": [1e+18, 1e+19, 1e+20, 1e+21], "seebeck_coefficient_microvolt_per_K": {"300 K": [-498, -303, -129, -36], "600 K": [-598, -401, -214, -70], "900 K": [-413, -454, -265, -96]}, "seebeck_coefficient_with_scattering_by_density_of_states_microvolt_per_K": {"300 K": [-450, -255, -83, 1], "600 K": [-530, -334, -146, -12], "900 K": [-90, -374, -192, -32]}, "seebeck_coefficient_by_axis_microvolt_per_K": {"a": {"300 K": [-500, -304, -131, -40], "600 K": [-601, -404, -217, -72], "900 K": [-363, -456, -268, -96]}, "c": {"300 K": [-495, -299, -124, -24], "600 K": [-589, -392, -204, -64], "900 K": [-573, -449, -257, -96]}}, "conductivity_over_relaxation_time_1e18_per_ohm_m_s": {"300 K": [0.052, 0.52, 5.1, 40], "600 K": [0.049, 0.49, 4.8, 36], "900 K": [0.062, 0.43, 4.1, 31]}, "conductivity_over_relaxation_time_by_axis_1e18_per_ohm_m_s": {"a": {"300 K": [0.055, 0.55, 5.5, 45], "600 K": [0.053, 0.53, 5.2, 40], "900 K": [0.071, 0.47, 4.5, 35]}, "c": {"300 K": [0.047, 0.47, 4.5, 29], "600 K": [0.042, 0.42, 4.0, 26], "900 K": [0.044, 0.35, 3.3, 23]}}, "undoped_seebeck_coefficient_microvolt_per_K": {"600 K": 64, "900 K": 15}, "undoped_seebeck_coefficient_with_scattering_by_density_of_states_microvolt_per_K": {"600 K": 471, "900 K": 297}, "undoped_seebeck_coefficient_by_axis_microvolt_per_K": {"a": {"600 K": 177, "900 K": 98}, "c": {"600 K": -520, "900 K": -425}}, "undoped_conductivity_over_relaxation_time_1e18_per_ohm_m_s": {"600 K": 0.0018, "900 K": 0.047}, "undoped_conductivity_over_relaxation_time_by_axis_1e18_per_ohm_m_s": {"a": {"600 K": 0.0023, "900 K": 0.059}, "c": {"600 K": 0.00089, "900 K": 0.022}}, "undoped_carriers_of_each_sign_per_cm3": {"600 K": 1.6e+16, "900 K": 4.9e+17}, "fermi_level_above_the_conduction_band_bottom_eV": {"300 K": [-0.09, -0.02, 0.06, 0.27], "600 K": [-0.23, -0.11, 0.03, 0.25], "900 K": [-0.39, -0.22, -0.03, 0.22]}, "conductivity_mass_in_electron_masses": {"300 K": [0.54, 0.54, 0.55, 0.71], "600 K": [0.57, 0.58, 0.59, 0.79], "900 K": [0.66, 0.66, 0.68, 0.91]}, "seebeck_mass_in_electron_masses": {"300 K": [1.0, 1.0, 1.1, 1.2], "600 K": [1.1, 1.1, 1.2, 1.2], "900 K": [1.2, 1.2, 1.2, 1.1]}, "highest_power_factor_over_relaxation_time_1e10_W_per_m_K2_s": {"300 K": 9.3, "600 K": 26, "900 K": 38}, "doping_at_that_power_factor_per_cm3": {"300 K": 3e+20, "600 K": 3e+20, "900 K": 4e+20}, "seebeck_coefficient_at_that_power_factor_microvolt_per_K": {"300 K": -75, "600 K": -138, "900 K": -165}, "with_a_coefficient_of_at_least_100_microvolt_per_K": {"highest_power_factor_over_relaxation_time_1e10_W_per_m_K2_s": {"300 K": 8.8}, "doping_at_that_power_factor_per_cm3": {"300 K": 2e+20}, "seebeck_coefficient_at_that_power_factor_microvolt_per_K": {"300 K": -101}}, "gap_of_these_bands_eV": 0.82}, "ground_state": {"method": "r²SCAN+rVV10", "program": "dft", "energy_above_hull_meV_per_atom": 0, "magnetic_order": "none"}, "notes_on_the_results": {"notes": ["The undoped crystal's own electrons and holes change the coefficient by 10 μV/K or more up to 10¹⁸ per cm³ at 900 K, and the second set's often at heavier doping and lower temperature too. Those values hang on the gap, and on giving electrons and holes the same relaxation time. r²SCAN usually makes a gap too narrow. HSE06 gives these bands a gap of 0.99 eV.", "The bands have a gap of 0.82 eV, against a gap of 0.99 eV without spin–orbit coupling.", "Within 0.3 eV of their bottom, the conduction bands have minima at the zone-boundary point k = (0.5, 0.5, 0) (2 valleys), at a point near k = (0, 0, 0.75) (2 valleys, 0.12 eV higher), at Γ (one valley, 0.18 eV higher) and at the zone-boundary point k = (0, 0, 1) (one valley, 0.28 eV higher). Here k is in the reciprocal axes of the conventional cell. Valleys with a barrier of under 15 meV between them count as one.", "The undoped values hang on the gap, and the coefficient above all on the assumption that electrons and holes have the same relaxation time. At 600 K they hold only for a perfect crystal, since a real one's defects can outnumber so few carriers. At 300 K the gap is too wide for the sums to give them.", "The highest power factor is sought among the dopings of 10¹⁷ to 10²¹ per cm³ that give the coefficient the carriers' own sign, and leave the Fermi level within 0.5 eV of the gap. At 300 K its coefficient is under 100 μV/K in size, so the carriers' own conduction of heat would leave a poor thermoelectric."]}, "run_times": {"this_property": ["r²SCAN single point, 2 runs (18 atoms): 16 s (16 k-points) and 25 s (75 k-points) on 4 vCPUs (AMD EPYC).", "r²SCAN single point with band energies (18 atoms, 16 k-points, bands at 37 k-points): 14 s on 16 vCPUs (AMD EPYC).", "r²SCAN single point with band energies (18 atoms, 16 k-points, bands at 14 k-points): 20 s on 4 vCPUs (AMD EPYC).", "r²SCAN+SOC single point with band energies, 3 runs (18 atoms, 16 k-points): from 32 s (bands at 12 k-points) to 2.8 min (bands at 89 k-points) on 16 vCPUs, summing to 4.2 min.", "BoltzTraP2, band interpolation and Boltzmann transport (18 atoms, 14 bands, 150 irreducible k-points): 2 s on 4 vCPUs (AMD EPYC).", "BoltzTraP2, band interpolation and search for valleys (18 atoms, 14 bands, 150 irreducible k-points): 2 s on 4 vCPUs (AMD EPYC).", "Together these used 76 vCPU-minutes."]}}